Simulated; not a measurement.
{"formula": "Y8CO4N3", "space_group": "R-3m", "property": "plasma frequency and Fermi velocity", "method": {"name": "r²SCAN", "program": "The DFT code and BoltzTraP2 26.3.1", "known_error": "In our tests on 28 metals, its plasma frequencies missed the measured ones by 13% in the median and were mostly too high, most of all in the magnets Fe and FeSn, at 1.7 and 2.6 times the measured."}, "notes": ["BoltzTraP2 interpolated the bands from 1834 irreducible k-points. The sums over the Fermi surface are at 300 K, without spin–orbit coupling. The plasma frequency is Drude's, unscreened. All electrons are taken to have one mean free path λ, which isn't calculated. Correlations that make electrons heavier are left out."], "structure": {"cell": {"a": 6.893, "c": 16.854}, "sites": [["Y", "6c", 0, 0, 0.2532], ["Y", "18h", 0.1665, 0.8335, 0.0807], ["C", "3a", 0, 0, 0], ["O", "3b", 0, 0, 0.5], ["O", "9d", 0.5, 0, 0.5], ["N", "9e", 0.5, 0, 0]], "relaxed_in": "r²SCAN", "starting_structure": "a guess, made by putting other elements into another crystal's structure, and relaxing or resizing it with learned potentials"}, "values": {"plasma_frequency_eV": 5.29, "rms_fermi_velocity_1e5_m_per_s": 8.65, "resistivity_times_mean_free_path_1e-16_ohm_m2": 15.3, "lowest_plasma_frequency_eV": 5.12, "highest_plasma_frequency_eV": 5.37, "resistivity_times_mean_free_path_along_best_axis_1e-16_ohm_m2": 15.0, "resistivity_times_mean_free_path_along_worst_axis_1e-16_ohm_m2": 15.8}, "ground_state": {"method": "r²SCAN", "program": "dft", "energy_above_hull_meV_per_atom": 11, "magnetic_order": "none"}, "notes_on_the_results": {"notes": ["The plasma frequency is 5.37 eV in the ab plane and 5.12 along c, with a root mean square of 5.29. On their own k-mesh, these sums have 0.21 states per eV and atom at the Fermi level.", "The resistivity times λ is 15.0 × 10⁻¹⁶ Ω m² in the ab plane and 15.8 along c, with a harmonic mean of 15.3."]}, "run_times": {"this_property": ["r²SCAN single point with band energies, 9 runs (16 atoms, 6×6×6 k-mesh): from 9 s (bands at 44 k-points) to 59 s (bands at 1,834 k-points) on 16 vCPUs (AMD EPYC), summing to 3.8 min.", "BoltzTraP2, band interpolation and Boltzmann transport, 5 runs (16 atoms, 4 bands): from 6 s (44 irreducible k-points) to 25 s (1,834 irreducible k-points) on 4 vCPUs (AMD EPYC), summing to 54 s.", "Together these used 65 vCPU-minutes."]}}